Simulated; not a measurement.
{"property": "ideal tensile strength", "host": "TaAl3", "host_structure": "D0₂₂", "load": "tension along [1 1 1]", "series": ["Ideal strengths of D0₂₂ TaAl3", "The ideal strength of D0₂₂ crystals in tension along [1 1 1]"], "definition": "The crystal is stretched along [1 1 1], which is z, with its atoms and the other five stresses relaxed. The x axis is along [1 -1 0]. The ideal strength is the first peak of the true stress against the engineering strain, along a path that keeps the cell's periodicity and the symmetry that the load leaves. It is an upper bound for a crystal with no defects, and real ones usually fail far below it.", "method": "r²SCAN, PBEsol and RPBE each relaxed the crystal and followed its own path, in VASP 6.6.1 (a patched build), in a cell of 4 atoms with 3,087 k-points and Methfessel–Paxton smearing of 0.2 eV. All values are from plane waves to 600 eV and the PAW datasets Ta_sv_GW and Al. Stresses were corrected for the basis's Pulay stress. An optimiser of ours relaxed whatever the load's symmetry leaves free, until what was left should change the stress by about 1% or 0.02 GPa, though a point, even the peak, can be some 6% high where the crystal is about to give way. The highest point was then nudged, within that symmetry, and relaxed again more tightly. A fall of under 2% or 0.12 GPa isn't counted as a peak. The peak is the highest calculated point, so its strain can be off by half a step, and its stress can be about 2% low. The runs had no spin, and at the highest stress a start from parallel moments found no lower state. r²SCAN's path was tested near its highest stress, and further back if it was unstable there. The test took the phonons by finite displacements (Phonopy), at the 8 wavevectors of a supercell of 32 atoms with 128 k-points, and long waves in every direction from the elastic constants under that stress. It misses instabilities at other wavevectors, and any that has healed by that strain. Wavevectors are in the conventional cell's reciprocal vectors. A long wave's stiffness isn't given where a phonon at Γ is imaginary. There is no spin–orbit coupling, zero-point motion or temperature.", "known_errors": "On the cases calculated so far, the main method missed its check against published measurements, most of them taken from abstracts or at second hand: the limit in tension should be at least the strength of the best whiskers, nanowires and sheets, and was 2.4 times that at the median of 31 axes. But it was over 10% below in 5, mostly fcc metals along [1 1 0], whose measurements are themselves doubtful. Over all, the order was right in 84% of the pairs whose measurements differ by over 30%. In a sample of cases, a finer k-mesh with less smearing moved most peaks by under 1%, but several metals' by up to 7%. Where a curve pauses, the mesh can also decide whether that pause counts as the first peak, and so change the value severalfold. Single points in a second code, our DFT code, on the same structures gave most peak stresses within 2%, and all over 1 GPa within 6%. A metal's first slope is less certain than its peak. ", "peak_stress_GPa": {"r2SCAN": 23.1, "PBEsol": 21.8, "RPBE": 19.4}, "agreement": "The methods span 3.7 GPa, or 17% of their mean size.", "strain_at_the_peak_percent": {"r2SCAN": 25.0, "PBEsol": 25.0, "RPBE": 25.0}, "how_the_path_ends": {"r2SCAN, PBEsol and RPBE": "The stress passes through a smooth peak."}, "earlier_instability": "In r²SCAN the path becomes unstable at about 13.9% strain and 21.7 GPa, which is 94% of its highest stress, by a soft phonon at q = (0.5, -0.5, 0). Beyond that the crystal would leave this path. It may fail there, or turn into a less symmetric form that carries more, which wasn't followed.", "peak_stress_over_modulus_under_this_load_r2SCAN": 0.082, "unstrained_crystal": {"space_group": "I4/mmm (139)", "conventional_cell_to_which_the_indices_refer": {"r2SCAN": {"a_ang": 3.833, "c_ang": 8.496}, "PBEsol": {"a_ang": 3.83, "c_ang": 8.503}, "RPBE": {"a_ang": 3.882, "c_ang": 8.61}}, "modulus_under_this_load_from_the_elastic_constants_r2SCAN_GPa": 281, "the_same_from_a_parabola_through_the_path's_first_three_points_r2SCAN_GPa": 280, "structure_r2SCAN": {"cell_ang": [[-2.71, -2.285, 3.581], [2.71, -2.285, 3.581], [0.0, 4.57, -2.123]], "atoms_ang": ["Ta 0.000 0.000 0.000", "Al 0.000 -2.285 3.581", "Al -1.355 0.000 2.519", "Al 1.355 0.000 2.519"]}}, "path_r2SCAN": {"columns": ["strain_percent", "stress_GPa", "energy_meV_per_atom", "volume_change_percent", "strain_along_x_percent", "strain_along_y_percent", "the_Ta–Al_bond_that_stretches_most_ang"], "rows": ["0.0 | 0.01 | 0.0 | 0.0 | 0.0 | 0.0 | 2.861", "1.0 | 2.73 | 1.3 | 0.7 | -0.1 | -0.2 | 2.883", "2.5 | 6.45 | 8.1 | 1.7 | -0.3 | -0.5 | 2.916", "5.0 | 11.8 | 30.3 | 3.4 | -0.5 | -1.0 | 2.974", "7.5 | 16.2 | 63.9 | 5.1 | -0.7 | -1.5 | 3.031", "10.0 | 19.4 | 106.5 | 6.9 | -0.8 | -2.0 | 3.09", "12.5 | 21.2 | 154.6 | 8.4 | -1.1 | -2.6 | 3.147", "15.0 | 22.0 | 205.2 | 9.8 | -1.3 | -3.2 | 3.204", "17.5 | 22.4 | 256.8 | 11.2 | -1.6 | -3.8 | 3.261", "20.0 | 22.6 | 308.4 | 12.6 | -1.7 | -4.5 | 3.318", "22.5 | 23.0 | 360.4 | 14.2 | -1.8 | -5.1 | 3.375", "25.0 | 23.1 | 412.6 | 15.7 | -1.9 | -5.7 | 3.433", "27.5 | 22.8 | 464.0 | 17.1 | -1.9 | -6.4 | 3.491", "30.0 | 22.2 | 514.0 | 18.2 | -2.0 | -7.2 | 3.549"]}, "tests_of_stability_r2SCAN": {"columns": ["strain_percent", "lowest_phonon", "stiffness_of_the_softest_long_wave_GPa"], "rows": ["10.0 | 2.17 THz at q = (0.5, -0.5, 0) | 38.1", "12.5 | 1.64 THz at q = (0.5, -0.5, 0) | 27.0", "15.0 | 1.43i THz at q = (0.5, -0.5, 0) | 15.6", "17.5 | 2.49i THz at q = (0.5, -0.5, 0) | –"]}, "path_PBEsol_strain_percent_and_stress_GPa": "0.0 -0.01; 1.0 2.57; 2.5 6.1; 5.0 11.1; 7.5 15.2; 10.0 18.1; 12.5 19.8; 15.0 20.6; 17.5 21.1; 20.0 21.4; 22.5 21.7; 25.0 21.8; 27.5 21.5; 30.0 20.9", "path_RPBE_strain_percent_and_stress_GPa": "0.0 0.0; 1.0 2.35; 2.5 5.56; 5.0 10.1; 7.5 13.8; 10.0 16.3; 12.5 17.7; 15.0 18.4; 17.5 18.8; 20.0 19.1; 22.5 19.4; 25.0 19.4; 27.5 19.2; 30.0 18.6", "at_the_highest_stress_r2SCAN": {"space_group": "C2/m (12)", "stresses_xx_yy_zz_yz_xz_xy_GPa_tension_positive": [0.01, 0.0, 23.1, 0.01, 0.0, 0.0], "bonds_in_the_cell_with_their_lengths_unstrained_and_here_ang": ["4 Ta–Al: 2.86 to 3.43", "4 Al–Al: 2.86 to 3.40", "2 Ta–Al: 2.71 to 2.84", "2 Al–Al: 2.71 to 2.84", "1 Al–Al: 2.71 to 2.73", "4 Al–Al: 2.86 to 2.87", "4 Ta–Al: 2.86 to 2.83", "2 Ta–Al: 2.71 to 2.66", "1 Al–Al: 2.71 to 2.59"], "structure": {"cell_ang": [[-2.659, -2.155, 4.453], [2.659, -2.155, 4.453], [0.0, 4.31, -2.608]], "atoms_ang": ["Ta 0.000 0.000 0.000", "Al 0.000 -2.155 4.453", "Al -1.366 0.000 3.149", "Al 1.366 0.000 3.149"]}}, "run_times": ["r²SCAN relaxation of the crystal, in VASP (4 atoms): 631 s on 16 vCPUs (AMD EPYC).", "r²SCAN relaxations along the path, in VASP, 4 runs (4 atoms): 670 to 1,250 s each on 16 vCPUs (AMD EPYC, Intel Xeon).", "r²SCAN single point at the peak, and a trial of moments, in VASP (4 atoms): 895 s on 16 vCPUs (AMD EPYC).", "r²SCAN phonons and stiffness of the unstrained crystal, in VASP (32 atoms): 1,838 s on 32 vCPUs (Intel Xeon).", "r²SCAN phonons and stiffness of the strained crystal, in VASP, 4 runs (32 atoms): 4,422 to 6,268 s each on 32 vCPUs (AMD EPYC, Intel Xeon).", "PBEsol relaxation of the crystal, in VASP (4 atoms): 64 s on 16 vCPUs (AMD EPYC).", "PBEsol relaxations along the path, in VASP (4 atoms): 1,270 s on 16 vCPUs (AMD EPYC).", "RPBE relaxation of the crystal, in VASP (4 atoms): 93 s on 16 vCPUs (AMD EPYC).", "RPBE relaxations along the path, in VASP, 2 runs (4 atoms): 160 to 1,305 s each on 16 vCPUs (AMD EPYC, Intel Xeon)."]}